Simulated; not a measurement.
{"series": "Adsorption of O3 on bixbyite Y₂O₃(111)", "what_changes": "how the surface is ended", "about": "These values are gathered from the members' own records, and the series may have further members that aren't given here. A pair of members is compared in the methods that have both. The methods disagree on it if two put it in opposite orders, each by more than any stated margin, and it's otherwise too close to tell if one is within that margin. Signs are counted likewise. A percentage is null where the mean size is within the margin. Agreement between methods doesn't show that they're right.", "quantities": [{"quantity": "adsorption energy, in eV", "methods_and_checks": ["Plane-wave PAW DFT, with one adsorbate in a periodic slab's cell. A learned potential proposed the poses, r²SCAN+rVV10 relaxed the best, and the other functionals took its lowest structure, which they relaxed again on metals and left as it was elsewhere, so another form may be lower in them. Each value is for the lowest structure found in which the adsorbate stays whole, counted from the clean slab and the free adsorbate, and is negative for binding. A member that reacted in every start, or in effect in its lowest structure, is missing. Reactions weren't searched for and no barrier was calculated, so a member with no remark on a lower product may be only metastable too. Members can also differ in their cell, as each one's coverage shows, and unlike surfaces in their slab's thickness and in how fully they're ended."], "members": [{"member": "bare bixbyite Y₂O₃(111)", "note": "0.5 per nm²; O bonded to the surface's Y at 2.44 Å; its own record has a doubt", "r²SCAN+rVV10": -1.96, "rev-vdW-DF2": -1.59, "RPBE-D3": -1.29, "HSE06-D3": -1.76}, {"member": "fluorinated bixbyite Y₂O₃(111), with 3.1 bridging F per nm²", "note": "0.5 per nm²; O bonded to the surface's Y at 2.53 Å; its class is unchecked against measurements; its own record has a doubt", "r²SCAN+rVV10": -1.12, "rev-vdW-DF2": -1.05, "RPBE-D3": -0.75, "HSE06-D3": -0.55}, {"member": "fluorinated bixbyite Y₂O₃(111), with 9.3 F per nm²", "note": "0.5 per nm²; O bonded to the surface's Y at 2.40 Å; its class is unchecked against measurements; its own record has a doubt", "rev-vdW-DF2": -0.76, "RPBE-D3": -0.42, "HSE06-D3": -0.15}, {"member": "hydroxylated bixbyite Y₂O₃(111), with 3.1 bridging OH per nm²", "note": "0.5 per nm²; O bonded to the surface's Y at 2.45 Å; its class is unchecked against measurements; its own record has a doubt", "r²SCAN+rVV10": -1.52, "rev-vdW-DF2": -1.27, "RPBE-D3": -0.96, "HSE06-D3": -1.09}]}]}